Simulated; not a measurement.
{"film": "amorphous Ga₂O₃", "defect": "one F in place of an O", "series": "F atoms in place of O in amorphous Ga₂O₃, from site to site", "method": "Plane-wave PAW DFT in our DFT code, at the one k-point (¼, ¼, ¼) and at the film's own fixed lattice. r²SCAN found the structures, with the middle of a smooth cutoff at 330 eV in the searches and then at 540 eV. HSE06, DD-PBE0 and HISS are single points at those structures, at 510 eV. DD-PBE0 has 1/ε∞ = 0.307 of exact exchange, by the film's calculated ε∞, and HISS is a double range-separated hybrid. An even number of electrons was relaxed without spin, and then tested for a lower magnetic state in r²SCAN, but not in the hybrids. \"HSE06, relaxed\" is no single point, but has each structure converged again in HSE06. At each charge DFT relaxed starting structures about the site. Where a first round of those gave a form of the wanted sort, with an even number of electrons, a learned potential proposed more. The lowest form of that sort was taken, which needn't be the lowest in the cell. Where hops were searched, it then settled, step by step, into any lower minimum that it reaches with its charge kept, either over less than 0.2 eV or, if that minimum is no hop away, by a way no higher than its lowest hop. The film wasn't annealed about it. At +1 it's the ion F⁻ at the chosen O's site, or within 2.5 Å of it. At −1, r²SCAN searched for a form that traps two further electrons on metals, of which one lies within 4.2 Å of that site or of the ion. Where there is none, or the level (+1/−1) lies over the conduction edge, it's a shallow donor as far as this search shows, and any such trap is at most metastable. Its starts had the ion at or beside its site, so that form and level are for an ion that has had no time to diffuse away. Parting into a neutral vacancy and a distant ion is often lower, and is estimated apart, where both were calculated. That adds the vacancy's formation energy to that of the added ion that is its cell's lowest in r²SCAN, with no interaction or barrier. Charge 0 wasn't searched, since all three traps of one electron that we tested gave it to the band in a larger cell. A hop moves the defect by over 1.5 Å, or changes which anions are bonded to each other. It keeps its charge all the way, and in r²SCAN has a barrier back of at least 0.15 eV. Ways on which the charge leaves for a band weren't aimed at, and don't count. A move of under 2.5 Å counts only if the ion both loses a metal and gains one. Changing places with an O was hardly searched. A hop may only cross the void that it's in, and leaving that can take several times as much, so the lowest doesn't show how mobile it is. Its hops were aimed at places between the film's atoms. Most leave its own site vacant, though an O may move in. Those by way of a second vacancy, which may be far lower, weren't searched. A hop's barrier is r²SCAN's highest saddle over the start, with no zero-point energy or correction for images. Where it has several, those within 0.1 eV of that one were tested too, and some lower ones, as where its prefactor is large. Its rate adds the waiting time over any of them that lengthens the wait by a quarter or more in some method. An untested one may still be the slowest. A rate is along that one way, and counts no time in any minimum but the start. A hop's end may fall further. A single hop may be undone, so these aren't the activation energies of diffusion. Climbing-image nudged elastic bands (NEBs) ran towards the likeliest neighbouring minima. A saddle was sought at each hump, and any that converged was relaxed down both sides, until saddles, or NEBs with no hump, joined the two ends, or a few rounds had run. The lowest hops found are given, with each sort of end in turn. Rates are from harmonic transition-state theory with quantum modes and no thermal expansion, times Skodje and Truhlar's tunnelling factor for a parabolic barrier. A prefactor is one saddle's rate divided by exp(−barrier/kT), so it includes the zero-point energy, which the barrier leaves out. Every method's rate has r²SCAN's prefactor, in which any other mode within 15 cm⁻¹ of zero counts as 15. The modes are the whole cell's, at the lower cutoff. Structures and charges are r²SCAN's. A way that was still unjoined after a few rounds of NEBs was dropped, unless those put it under every joined hop, in which case more were run. In, Ga and Zn count as bonded to O, F or N within 2.65, 2.35 and 2.5 Å, and to Cl within 0.35 more. Two anions are bonded within 2.1 Å, or 2.3 with Cl. A metal's count of O leaves out an added O₂. Its bond to O is broken or made if it passes that length by 0.15 Å on both sides.", "film's_making": "The film is modelled by 8 cubic, periodic and stoichiometric cells of 180 atoms, with no surface and no hydrogen of their own. A learned potential cooled each from a melt, at 10 K/ps from 1,900 to 700 K, at no pressure. r²SCAN relaxed the cells to zero pressure, though a cube keeps a shear stress of about 1 GPa, and aged them: it put a vacancy (neutral, and +2) or a proton at each O, or a hydride beside each metal atom, relaxed, undid that and relaxed again, and kept any form that was over 0.04 eV lower with no O–O or metal–metal bond. A wider search can still find lower ones. A sputtered or ALD film isn't made so, and its structure may differ.", "known_errors": "At 14 sites of seven such defects in two compositions, r²SCAN's search was repeated with about twice the starts and paths. Two, of F and Cl in an O's place, found lower starts and hadn't ended. Of the others' 14 lowest barriers, eight stayed within 0.05 eV, and six fell, by 3 to 23%, so a lower hop is often missed. Converged again in cells four times as large, in r²SCAN at the lower cutoff, 13 barriers moved by 0.06 eV (root mean square; 4% of their mean), and one of them by about 20%. Another, which moves 26 atoms, didn't converge there. At the same structures, 94 r²SCAN barriers, none of them O₂'s, differed in VASP by 0.05 eV (root mean square; 4% of their mean), and the oxide ion's by 9%. Against the RPA at the same structures, 131 barriers of F, Cl, N₂ and the oxide ion differed by 8% in r²SCAN, 4% in HSE06, 5% in DD-PBE0 and 14% in HISS (root mean squares, over their mean of 1.3 eV). These defects' prefactors weren't tested, and nor was the harmonic approximation.", "lab_check": "We know of no measured barrier or rate that is surely this defect's, so these values are unchecked.", "cell": {"atoms": "Ga72 O108", "side_Å": 12.95, "film's_density_g/cm³": 5.26}, "site": "cell 1, site 108 (Ga3), an O that was chosen at random, apart from its cell's others", "charges": [{"charge": "+1", "start": {"it_is": "a fluoride ion", "its_anions": [{"atom": "F", "its_metals_(and_how_many_O_each_has)": "Ga at 1.88 Å (4 O), Ga at 1.96 Å (4 O)", "Bader_charge_e": -0.78}]}, "search": "18 relaxations at neighbouring places, 10 NEBs and 7 saddles, some of which may be the same", "hops": [{"hop": "F moves to another place", "its_move_Å": 2.42, "its_metals": {"kept": "none", "lost": "Ga2", "gained": "Ga"}, "from_its_site_at_the_start_and_the_end_Å": [0.1, 2.4], "an_O_ends_within_1_Å_of_where_it_was": true, "saddles_on_the_way": 2, "film's_change": {"furthest_move": "O by 2.88 Å", "move_over_0.5_Å": "4 O, 1 F and 3 Ga", "bonds_broken": "5 Ga–O", "bonds_made": "6 Ga–O"}, "saddle": {"its_unstable_mode_moves_most": "O", "its_anions": [{"atom": "F", "its_metals_(and_how_many_O_each_has)": "Ga at 1.89 Å (4 O)", "Bader_charge_e": -0.8}], "moving_O's_metals": "Ga at 1.76 Å (4 O), Ga at 1.78 Å (5 O)", "atoms_within_3.5_Å_of_the_moving_O_xyz": "O 0.00 0.00 0.00; Ga -1.00 1.03 -1.03; Ga 1.06 0.11 1.43; O 1.22 -1.83 1.22; O -1.57 -0.61 -1.98; Ga -0.69 -2.16 -1.51; F -0.29 2.66 0.58; O 1.15 -1.92 -1.60; O -2.48 1.48 0.04; O -0.49 0.88 2.73; O 2.16 1.61 1.15; O -0.19 2.00 -2.42; O -1.54 -2.81 0.09; Ga -2.25 1.44 1.89; Ga 2.15 -2.49 -0.19", "imaginary_wavenumber_cm⁻¹": 57}, "end": {"it_is": "a fluoride ion", "its_anions": [{"atom": "F", "its_metals_(and_how_many_O_each_has)": "Ga at 1.87 Å (4 O)", "Bader_charge_e": -0.79}]}, "end_over_the_start_eV": {"r²SCAN": 1.68, "HSE06": 1.64, "DD-PBE0": 1.63, "HISS": 1.68, "HSE06, relaxed": 1.64}, "barrier_eV": {"r²SCAN": 2.45, "HSE06": 2.45, "DD-PBE0": 2.46, "HISS": 2.5, "HSE06, relaxed": 2.44}, "barrier's_range_across_methods": {"eV": 0.05, "percent_of_their_mean": 2}, "zero-point_change_eV": -0.01, "rates": {"100 °C": {"prefactor_THz": 47.0, "log10_of_the_rate_per_second": {"r²SCAN": -19.4, "HSE06": -19.4, "DD-PBE0": -19.5, "HISS": -20.0, "HSE06, relaxed": -19.3}, "range_in_decades": 0.7}, "250 °C": {"prefactor_THz": 55.0, "log10_of_the_rate_per_second": {"r²SCAN": -9.9, "HSE06": -9.9, "DD-PBE0": -9.9, "HISS": -10.3, "HSE06, relaxed": -9.8}, "range_in_decades": 0.5}, "400 °C": {"prefactor_THz": 60.0, "log10_of_the_rate_per_second": {"r²SCAN": -4.6, "HSE06": -4.6, "DD-PBE0": -4.6, "HISS": -4.9, "HSE06, relaxed": -4.5}, "range_in_decades": 0.4}}}], "barriers_of_the_other_hops_that_were_found,_in_r²SCAN_at_the_lower_cutoff_eV": [2.58, 2.62, 3.43], "notes": ["r²SCAN's search also met a minimum 0.25 eV under the start, with the defect 3.1 Å away and 4 of the atoms moved by over 0.5 Å."]}], "note_on_the_runs": "A run of rough relaxations has up to four, with the time of all and the steps of the longest.", "run_times": ["rough r²SCAN relaxations of a search, in our DFT code, 5 runs (180 atoms): 335 to 3,272 s each on 4 vCPUs (AMD EPYC, Intel Xeon).", "rough r²SCAN bands, with their saddles and descents, in our DFT code, 10 runs (180 atoms): 420 to 4,949 s each on 4 vCPUs (AMD EPYC, AMD EPYC 9755, Intel Xeon).", "r²SCAN saddle search and single point, in our DFT code (180 atoms): 309 s on 8 vCPUs (Intel Xeon).", "single points in HSE06, DD-PBE0, HISS, with the search for lower states, in our DFT code, 2 runs (180 atoms): 38 to 41 s each on one H100.", "HSE06 saddle search and single point, in our DFT code (180 atoms): 32 s on one H100.", "r²SCAN relaxation and single point, in our DFT code (180 atoms): 269 s on 8 vCPUs (Intel Xeon).", "HSE06 relaxation and single point, in our DFT code (180 atoms): 21 s on one H100.", "the whole cell's rough r²SCAN force constants, by finite differences, in our DFT code, 2 runs (180 atoms): 221 s each on one H100."]}